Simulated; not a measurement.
{"material": "I4/mmm TiAl₃(101) on R-3m LaCuO₂(01-12)", "family": "metals on semiconductors and insulators", "design": {"substrate": "LaCuO2", "film": "TiAl3", "fit": 1}, "method": "One abrupt interface between two stoichiometric slabs in vacuum, at 0 K, with the film strained to the substrate. Indices are on the axes of each space group's standard setting. Each crystal was relaxed beforehand in r²SCAN+rVV10 in VASP. The learned potential PET-MAD ranked its faces and endings, and with D3 chose the arrangement, and but for magnetic metals and some other magnets set the film's thinning and inner displacements and each slab's far face, which DFT holds as they are. r²SCAN+rVV10 in our DFT code (PAW, 480 eV, dipole correction) relaxed up to 6 Å on each side of the interface, and the same atoms of each slab alone, for up to three pairs of endings. The values are those of the pair with the highest work of separation less the cost of its two cuts, which is the potential's less what the bare slabs gain in DFT. Band edges are those of the unstrained bulk crystals in HSE06, plus any spin–orbit shift from r²SCAN in VASP, lined up by the atoms' potentials in each slab's middle, and followed to the interface along any field there.", "check_against_measurements": {"summary": "The barriers were compared with published measurements on 249 pairs, whatever face was measured and with a pair's two barriers related by its measured gap, and were 0.45 eV off for electrons and 0.53 for holes (root mean square), with the largest misses on wide gaps. Their differences between two substrates under one metal beat predicting none, though for electrons only narrowly without the gaps of over 5 eV, but those between two metals on one substrate didn't: they were 0.44 eV off against 0.38, though 70% of those measured at 0.2 eV or more had the right sign. The works were compared with those of 62 pairs, mostly from liquid drops on ceramics or glass and then raised by 28% (the median by which the solid metals' calculated surface energies exceed their liquids' measured surface tensions), and were 0.76 J/m² too high on average, most of all on nitrides, SiC and diamond, and their differences were worse than predicting none (1.04 against 0.54 J/m²). The dipole is unchecked. Where two metals' barriers were calculated to differ by 0.65 eV or more, the measured difference was typically a third of that, so a ranking of metals is the calculation's, and may not hold in real contacts. The 25 electron barriers that were calculated at 0.6 eV or less, with 1.5 eV or more for holes, were 0.5 eV too low on average. About a fifth of the library was added after this comparison: most of its magnets, ordered alloys and semimetals, every crystal of over 24 atoms, and those with Pr, Nd or a noble gas. Eleven electron barriers with those metals, seven of them Cr's, were then 0.77 eV off, or 0.43 without Cr on BN, which was 2.2 eV too low. Three more were stopped unfinished.", "properties": {"electron barrier": {"bar": "missed, with an error in a change of substrate of 0.63 eV, against a bar of 0.40 and 1.31 for predicting no change", "least_change_taken_as_resolved": "0.65 eV"}, "hole barrier": {"bar": "missed, with an error in a change of substrate of 0.80 eV, against a bar of 0.40 and 1.71 for predicting no change", "least_change_taken_as_resolved": "0.8 eV"}}, "failed": {"a barrier's change between two metals on one substrate": "an error of 0.44 eV, against a bar of 0.40 and 0.38 for predicting no change", "work of separation": "an error in a change of 1.04 J/m², against a bar of 0.45 and 0.54 for predicting no change"}}, "known_limit": "Against measurements of liquid metals on crystals with a gap, this method's works of separation did worse than predicting no change. They are those of ideal, clean faces, and can be many times the measured ones, above all on diamond, SiC and nitrides. Our DFT code often warns that a k-mesh, which is shifted off Γ, lacks the crystal's symmetry. For 107 bulk crystals with that warning, the HSE06 gaps were within 0.1 eV of VASP's. Its effect on the slabs is untested.", "warnings": ["Nothing tests how far the two crystals would react in time, or whether this interface could be grown. Other faces, endings or oxygen contents can give very different values."], "caution": "Some of these results are doubtful; see the notes after them.", "substrate": {"formula": "LaCuO2", "space_group": "R-3m", "lattice_lengths_A": [3.832, 3.832, 16.906], "face": "(01-12)", "cells_in_the_ending": 1, "outer_planes_before_relaxing": "O, LaCu at 0.7 Å, O at 1.3 Å", "on_the_relaxed_bare_face": "each element's outermost atom lies at a depth of 0.0 Å for O, 0.5 Å for La and 0.6 Å for Cu", "hse06_gap_eV": 3.82, "r2scan_rvv10_gap_without_spin_orbit_coupling_eV": 2.72, "spin_orbit_coupling_included": true, "bare_ionisation_energy_eV": 5.32, "bare_electron_affinity_eV": 1.5}, "film": {"formula": "TiAl3", "space_group": "I4/mmm", "lattice_lengths_A": [3.816, 3.816, 8.548], "face": "(101)", "cells_in_the_ending": 1, "outer_planes_before_relaxing": "Al, Ti at 0.9 Å, Al at 1.7 Å, Al at 2.6 Å", "on_the_relaxed_bare_face": "each element's outermost atom lies at a depth of 0.0 Å for Al and 0.8 Å for Ti", "note": "The lattice lengths are the unstrained crystal's, and the bare levels the strained film's.", "bare_work_function_eV": 4.49}, "fit": "4 cells of TiAl₃(101) on 3 of LaCuO₂(01-12), with [010] along [2-1-10], in 69.6 Å² and 136 atoms; the film is strained by +0.4% and −3.0% in the plane and +0.4% along its normal", "values": {"electron_barrier_eV": 1.16, "hole_barrier_eV": 2.65, "work_of_separation_J_per_m2": 1.92, "shortest_distance_across_A": 1.82, "interface_dipole_eV": 1.82}, "standard_errors": {}, "definitions": {"electron_barrier_eV": "The substrate's conduction edge less the Fermi level.", "hole_barrier_eV": "The Fermi level less the substrate's valence edge.", "work_of_separation_J_per_m2": "The energy to part the interface into two relaxed slabs, with the film still strained.", "shortest_distance_across_A": "The shortest distance between an atom of the substrate and one of the film.", "interface_dipole_eV": "How far joining raises the film's levels against the substrate's, from where a common vacuum level puts them."}, "search": ["the learned potential PET-MAD, with D3's dispersion, relaxed 32 placings of 2 pairs of endings, and has a work of separation of 2.01 J/m² for this one", "LaCuO₂ ends, before relaxing and in one cell of its face, in O, LaCu at 0.7 Å, O at 1.3 Å", "TiAl₃ ends, before relaxing and in one cell of its face, in Al, Ti at 0.9 Å, Al at 1.7 Å, Al at 2.6 Å"], "other_endings": ["in the same DFT with TiAl₃ ending in Al, Al at 0.9 Å, Ti at 1.7 Å, Al at 2.6 Å, which ranks 0.68 J/m² behind: electron barrier 1.09 eV, hole barrier 2.72 eV, dipole +1.44 eV and work of separation 1.25 J/m², with a bare work function of 4.04 eV for TiAl₃ and Al–O nearest across (its joined cell's furthest atom, of Cu, moved 1.37 Å; less sure, for a rearranged joined cell and the start of a reaction or of mixing)"], "bonding": "shortest distance across 1.82 Å (Al–O, the film's atom first); contacts within 1.17 times their covalent radii and 0.7 Å of both atoms' shortest: Al–O 4.3 per nm² at 1.82–1.86 Å, Ti–O 2.9 per nm² at 1.94–1.99 Å, Al–Cu 5.7 per nm² at 2.36–2.60 Å, Ti–Cu 4.3 per nm² at 2.55–2.63 Å", "structure": {"cell_A": [[3.832, 0.0, 0.0], [0.0, 18.162, 0.0], [0.0, 0.0, 44.8]], "symbols": "O La Cu O O La Cu O O La Cu O O La Cu O O La Cu O O La Cu O O La Cu O O La Cu O O La Cu O O La Cu O O La Cu O O La Cu O O La Cu O O La Cu O O La Cu O O La Cu O O La Cu O O La Cu O Al Al Ti Al Al Al Ti Al Al Al Ti Al Al Al Ti Al Al Al Ti Al Al Al Ti Al Al Al Ti Al Al Al Ti Al Al Al Ti Al Al Al Ti Al Al Al Ti Al Al Al Ti Al Al Al Ti Al Al Al Ti Al Al Al Ti Al Al Al Ti Al", "substrate_atoms": 72, "positions_from_the_learned_potential_A": [[0.0, 4.65, 6.9], [1.92, 5.85, 7.38], [0.01, 2.96, 7.47], [0.01, 1.24, 7.98], [1.92, 5.86, 9.73], [0.0, 1.18, 10.37], [1.92, 4.19, 10.4], [1.92, 2.51, 11.05], [0.0, 1.06, 12.81], [1.92, 2.42, 13.47], [0.0, 5.44, 13.47], [3.83, 3.77, 14.12], [1.92, 2.28, 15.9], [0.0, 3.63, 16.56], [1.92, 0.6, 16.56], [1.92, 4.98, 17.21], [0.18, 3.57, 19.0], [2.12, 4.89, 19.64], [3.74, 1.87, 19.48], [3.43, 0.22, 20.09], [2.29, 4.99, 22.04], [3.15, 0.52, 22.42], [1.98, 3.68, 23.51], [1.18, 1.86, 23.48], [0.0, 10.7, 6.9], [1.92, 11.9, 7.38], [0.01, 9.02, 7.47], [0.01, 7.3, 7.98], [1.92, 11.91, 9.73], [0.0, 7.24, 10.37], [1.92, 10.24, 10.4], [1.92, 8.56, 11.05], [0.0, 7.12, 12.81], [1.92, 8.47, 13.47], [0.0, 11.5, 13.47], [3.83, 9.82, 14.12], [1.92, 8.33, 15.9], [0.0, 9.68, 16.56], [1.92, 6.66, 16.56], [1.92, 11.03, 17.21], [0.09, 9.6, 18.99], [2.03, 10.91, 19.62], [0.17, 7.93, 19.61], [0.26, 6.28, 20.28], [2.13, 11.13, 22.04], [0.48, 6.36, 22.62], [2.54, 9.9, 23.52], [2.53, 6.85, 24.17], [0.0, 16.76, 6.9], [1.92, 17.96, 7.38], [0.01, 15.07, 7.47], [0.01, 13.35, 7.98], [1.92, 17.96, 9.73], [0.0, 13.29, 10.37], [1.92, 16.29, 10.4], [1.92, 14.62, 11.05], [0.0, 13.17, 12.81], [1.92, 14.52, 13.47], [0.0, 17.55, 13.47], [3.83, 15.88, 14.12], [1.92, 14.38, 15.9], [0.0, 15.74, 16.56], [1.92, 12.71, 16.56], [1.92, 17.09, 17.21], [3.56, 15.62, 19.01], [1.58, 16.94, 19.66], [3.77, 13.95, 19.57], [0.16, 12.3, 20.23], [1.29, 17.31, 22.09], [0.2, 12.38, 22.56], [1.01, 16.67, 24.08], [2.02, 13.3, 24.08], [0.85, 13.8, 37.9], [2.77, 15.46, 37.16], [0.86, 17.26, 36.3], [0.85, 14.62, 35.38], [2.77, 16.5, 34.53], [2.77, 13.84, 33.66], [0.86, 15.73, 32.8], [0.86, 13.08, 31.93], [2.77, 14.97, 31.05], [0.87, 16.84, 30.19], [0.88, 14.2, 29.31], [2.8, 16.09, 28.44], [2.83, 13.49, 27.53], [0.89, 15.37, 26.67], [2.85, 17.26, 25.89], [2.75, 14.79, 24.86], [0.85, 4.72, 37.9], [2.77, 6.38, 37.16], [0.86, 8.18, 36.3], [0.85, 5.54, 35.38], [2.77, 7.42, 34.53], [2.77, 4.76, 33.66], [0.86, 6.64, 32.8], [0.86, 4.0, 31.93], [2.77, 5.89, 31.05], [0.84, 7.78, 30.17], [0.83, 5.12, 29.35], [2.72, 7.04, 28.44], [2.73, 4.33, 27.67], [0.78, 6.21, 26.78], [2.65, 8.1, 25.62], [2.65, 5.28, 25.12], [2.77, 0.18, 37.9], [0.85, 1.84, 37.16], [2.77, 3.64, 36.3], [2.77, 1.0, 35.38], [0.86, 2.88, 34.53], [0.86, 0.22, 33.66], [2.77, 2.1, 32.8], [2.77, 17.62, 31.93], [0.86, 1.35, 31.05], [2.77, 3.22, 30.21], [2.79, 0.58, 29.34], [0.86, 2.47, 28.48], [0.9, 17.97, 27.64], [2.81, 1.73, 26.72], [0.8, 3.61, 25.91], [0.99, 0.92, 25.04], [2.77, 9.26, 37.9], [0.85, 10.92, 37.16], [2.77, 12.72, 36.3], [2.77, 10.08, 35.38], [0.86, 11.96, 34.53], [0.86, 9.3, 33.66], [2.77, 11.18, 32.8], [2.77, 8.54, 31.93], [0.86, 10.43, 31.05], [2.78, 12.31, 30.17], [2.75, 9.67, 29.29], [0.86, 11.56, 28.42], [0.79, 8.91, 27.5], [2.73, 10.82, 26.67], [1.03, 12.76, 25.76], [0.68, 9.98, 24.96]], "relaxed_positions_A": [[0.0, 4.65, 6.9], [1.92, 5.85, 7.38], [0.01, 2.96, 7.47], [0.01, 1.24, 7.98], [1.92, 5.86, 9.73], [0.0, 1.18, 10.37], [1.92, 4.19, 10.4], [1.92, 2.51, 11.05], [0.0, 1.06, 12.81], [1.92, 2.42, 13.47], [0.0, 5.44, 13.47], [3.83, 3.77, 14.12], [1.92, 2.28, 15.9], [0.0, 3.63, 16.56], [1.92, 0.6, 16.56], [1.92, 4.98, 17.21], [0.18, 3.52, 18.99], [2.12, 4.82, 19.67], [3.74, 1.83, 19.47], [3.45, 0.18, 20.06], [2.29, 4.77, 22.05], [3.24, 0.29, 22.48], [2.08, 3.5, 23.76], [1.25, 1.71, 23.51], [0.0, 10.7, 6.9], [1.92, 11.9, 7.38], [0.01, 9.02, 7.47], [0.01, 7.3, 7.98], [1.92, 11.91, 9.73], [0.0, 7.24, 10.37], [1.92, 10.24, 10.4], [1.92, 8.56, 11.05], [0.0, 7.12, 12.81], [1.92, 8.47, 13.47], [0.0, 11.5, 13.47], [3.83, 9.82, 14.12], [1.92, 8.33, 15.9], [0.0, 9.68, 16.56], [1.92, 6.66, 16.56], [1.92, 11.03, 17.21], [0.08, 9.52, 19.0], [2.02, 10.85, 19.67], [0.17, 7.86, 19.64], [0.26, 6.23, 20.35], [2.12, 11.07, 22.08], [0.45, 6.05, 22.71], [2.48, 9.91, 23.62], [2.51, 6.82, 24.21], [0.0, 16.76, 6.9], [1.92, 17.96, 7.38], [0.01, 15.07, 7.47], [0.01, 13.35, 7.98], [1.92, 17.96, 9.73], [0.0, 13.29, 10.37], [1.92, 16.29, 10.4], [1.92, 14.62, 11.05], [0.0, 13.17, 12.81], [1.92, 14.52, 13.47], [0.0, 17.55, 13.47], [3.83, 15.88, 14.12], [1.92, 14.38, 15.9], [0.0, 15.74, 16.56], [1.92, 12.71, 16.56], [1.92, 17.09, 17.21], [3.57, 15.53, 18.97], [1.6, 16.91, 19.66], [3.76, 13.87, 19.56], [0.14, 12.24, 20.24], [1.38, 17.23, 21.96], [0.18, 12.34, 22.62], [0.88, 16.45, 24.51], [1.98, 13.27, 24.14], [0.83, 13.77, 38.07], [2.74, 15.43, 37.32], [0.83, 17.23, 36.46], [0.83, 14.59, 35.55], [2.74, 16.47, 34.7], [2.74, 13.81, 33.83], [0.83, 15.7, 32.97], [0.83, 13.05, 32.09], [2.75, 14.94, 31.21], [0.85, 16.81, 30.36], [0.86, 14.16, 29.44], [2.78, 16.05, 28.6], [2.83, 13.45, 27.62], [0.89, 15.31, 26.84], [2.82, 17.23, 26.03], [2.76, 14.73, 24.96], [0.83, 4.69, 38.07], [2.74, 6.35, 37.32], [0.83, 8.15, 36.46], [0.83, 5.51, 35.55], [2.74, 7.39, 34.7], [2.74, 4.73, 33.83], [0.83, 6.61, 32.97], [0.83, 3.97, 32.09], [2.75, 5.86, 31.21], [0.8, 7.76, 30.32], [0.8, 5.1, 29.48], [2.69, 7.0, 28.58], [2.7, 4.3, 27.8], [0.74, 6.18, 26.92], [2.62, 8.05, 25.71], [2.6, 5.3, 25.27], [2.74, 0.15, 38.07], [0.83, 1.81, 37.32], [2.74, 3.61, 36.46], [2.74, 0.97, 35.55], [0.83, 2.85, 34.7], [0.83, 0.19, 33.83], [2.75, 2.07, 32.97], [2.74, 17.59, 32.09], [0.83, 1.32, 31.21], [2.74, 3.2, 30.36], [2.77, 0.55, 29.47], [0.83, 2.45, 28.62], [0.88, 17.95, 27.76], [2.8, 1.7, 26.83], [0.76, 3.6, 26.03], [1.02, 0.89, 25.11], [2.74, 9.23, 38.07], [0.83, 10.89, 37.32], [2.74, 12.69, 36.46], [2.74, 10.05, 35.55], [0.83, 11.93, 34.7], [0.83, 9.27, 33.83], [2.75, 11.15, 32.97], [2.74, 8.51, 32.09], [0.83, 10.4, 31.21], [2.75, 12.28, 30.32], [2.72, 9.63, 29.42], [0.83, 11.52, 28.57], [0.75, 8.86, 27.6], [2.69, 10.77, 26.81], [1.04, 12.71, 25.81], [0.62, 9.99, 25.08]], "largest_force_eV_per_A": 0.036}, "notes_on_the_results": {"warnings": ["The joined cell has rearranged, moving an atom of Cu in LaCuO₂ by 2.4 Å, and another search could end elsewhere.", "The crystals have begun to react or mix, and the values include that. These atoms have lost at least half of their shortest bonds to their own crystal, and are bonded to the other: 1 Cu of LaCuO₂ (from O to Al), 2 O of LaCuO₂ (from Cu to Al) and 1 Cu of LaCuO₂ (from O to Ti)."]}, "run_times": ["structure search with the learned potential PET-MAD and D3 (136 atoms): 293 s on 16 vCPUs (Intel Xeon).", "r²SCAN+rVV10 potentials and edges of a bulk crystal in our DFT code (4 atoms): 9 s on 16 vCPUs (Intel Xeon).", "HSE06 band edges of a bulk crystal in our DFT code (4 atoms): 7 s on 16 vCPUs (AMD EPYC).", "r²SCAN+rVV10 relaxation of a slab in our DFT code, 5 runs (64 to 136 atoms): 65 to 1,003 s each on 16 vCPUs (AMD EPYC, Intel Xeon).", "r²SCAN+rVV10 single point of a slab in our DFT code, 5 runs (64 to 136 atoms): 30 to 758 s each on 16 vCPUs (Intel Xeon)."]}